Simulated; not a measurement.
{"formula": "Hf2(AsO4)2(SO4)", "space_group": "Cc", "property": "effective masses", "method": {"name": "r²SCAN without spin–orbit coupling or phonons, as the bare bands' conductivity masses, averaged over each edge's carriers at 300 K", "program": "The DFT code and BoltzTraP2 26.3.1", "known_error": "We have no test on bands as narrow as its holes', whose masses depend strongly on the functional, and whose real carriers often hop as small polarons, while in our tests the electrons' masses of 12 semiconductors were 8% off HSE06's."}, "notes": ["A carrier's mass is the harmonic mean over directions.", "The distance to the next band is the least at one k-point, among the states within 0.1 eV of the edge.", "A density-of-states mass gives the effective density of states at 300 K, and can lie under the conductivity mass where a band isn't parabolic.", "Values are capped at 50 mₑ. A heavier mass is only rough, and the interpolation's noise can make it far too light.", "The remaining notes are on the crystal's structure and ground state.", "The gap in r²SCAN is typically 20 to 30% too narrow, by our tests."], "values": {"electron_mass_mₑ": 1.5, "electron_masses_by_direction_mₑ": {"at 7° from c": 1.2, "along b": 1.4, "at 7° from the normal to the bc plane": 2.4}, "electron_density_of_states_mass_mₑ": 1.3, "effective_density_of_conduction_states_at_300_K_per_cm3": 3.7e+19, "conduction_bottom_at": "Γ", "distance_to_the_next_conduction_band_eV": 0.05, "hole_mass_mₑ": 7.5, "hole_masses_by_direction_mₑ": {"along c": 3.2, "along b": 15, "normal to the bc plane": "over 50"}, "hole_density_of_states_mass_mₑ": 8.1, "effective_density_of_valence_states_at_300_K_per_cm3": 5.8e+20, "valence_top_at": "Γ", "distance_to_the_next_valence_band_eV": 0.03}, "structure": {"cell": {"a": 15.705, "b": 9.029, "c": 9.437, "beta": 124.31}, "sites": [["Hf", "4a", 0, 0.2501, 0], ["Hf", "4a", 0.2172, 0.2498, 0.6451], ["As", "4a", 0.1126, 0.037, 0.8248], ["As", "4a", 0.4696, 0.1077, 0.8232], ["S", "4a", 0.248, 0.3883, 0.3173], ["O", "4a", 0.039, 0.0668, 0.1501], ["O", "4a", 0.0359, 0.1429, 0.8518], ["O", "4a", 0.0721, 0.3274, 0.5059], ["O", "4a", 0.1608, 0.3192, 0.1597], ["O", "4a", 0.1929, 0.1435, 0.8051], ["O", "4a", 0.1862, 0.072, 0.4962], ["O", "4a", 0.2365, 0.3737, 0.4604], ["O", "4a", 0.2557, 0.4541, 0.7874], ["O", "4a", 0.3435, 0.3135, 0.3593], ["O", "4a", 0.369, 0.2072, 0.7838], ["O", "4a", 0.4558, 0.0724, 0.3436], ["O", "4a", 0.4836, 0.1273, 0.6616]], "relaxed_in": "r²SCAN", "starting_structure": "a guess, made by putting other elements into another crystal's structure, and relaxing or resizing it with learned potentials"}, "ground_state": {"method": "r²SCAN", "program": "dft", "energy_above_hull_meV_per_atom": 0, "magnetic_order": "none"}, "notes_on_the_results": {"notes": ["Holes, whose edge lies at Γ: 3.16 mₑ along c, 14.8 along b and 73 normal to the bc plane, with a harmonic mean of 7.55. Their density-of-states mass, with all bands and valleys, is 8.08 mₑ. At the edge's own wavevector, the next band lies 0.12 eV lower. Among the states within 0.1 eV of the edge, that vertical distance falls to about 0.03 eV."]}, "run_times": {"this_property": ["r²SCAN single point with band energies, 5 runs (34 atoms, 16 k-points): from 29 s (bands at 37 k-points) to 4.0 min (bands at 320 k-points) on 16 vCPUs (AMD EPYC), summing to 11 min.", "BoltzTraP2, band interpolation and Boltzmann transport (34 atoms, 13 bands, 342 irreducible k-points): 8 s on 4 vCPUs (AMD EPYC).", "Together these used 3.0 vCPU-hours."]}}